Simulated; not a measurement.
{"series": "Pairs of Be on a site of Al with a defect on a site of Al in wurtzite AlN, at the charge +1", "what_changes": "the partner", "about": "These values are gathered from the members' own records, and the series may have further members that aren't given here. A pair of members is compared in the methods that have both. The methods disagree on it if two put it in opposite orders, each by more than any stated margin, and it's otherwise too close to tell if one is within that margin. Signs are counted likewise. A percentage is null where the mean size is within the margin. Agreement between methods doesn't show that they're right.", "quantities": [{"quantity": "the relaxation volume with the Fermi level tied to the conduction band's edge, in Å³", "methods_and_checks": ["Plane-wave PAW DFT, from supercells' stresses, with each method on its own lattice. Against measurements, and as a share of their mean size, HSE06 missed the volumes of 12 dopants in Si, Ge, GaAs and diamond by 20% on average, the pressure shifts of 16 levels in Si, Ge, GaAs and InP by 19%, and the traceless dipoles of 6 defects in Si and diamond by 26%, with every clear sign right. Most of those levels' shifts are largely the band's own. No other host was checked, and so no oxide or nitride."], "members": [{"member": "Ge on a site of Al", "HSE06": 5.6, "DD-r²SCAN": 5.7, "r²SCAN": 5.4}, {"member": "Hf on a site of Al", "HSE06": 13.2, "DD-r²SCAN": 13.4, "r²SCAN": 12.8}, {"member": "Si on a site of Al", "HSE06": 2.0, "DD-r²SCAN": 2.3, "r²SCAN": 1.8}, {"member": "Ti on a site of Al", "HSE06": 7.9, "DD-r²SCAN": 8.2, "r²SCAN": 7.8}, {"member": "Zr on a site of Al", "HSE06": 13.6, "DD-r²SCAN": 13.9, "r²SCAN": 13.5}], "agreement": {"margin": 0.7, "all methods": {"on_each_member's_sign": {"agree": 5, "disagree": 0}, "on_each_pair's_order": {"agree": 9, "disagree": 0, "too_close_to_tell": 1}}, "DD-r²SCAN against HSE06": {"on_each_member's_sign": {"agree": 5, "disagree": 0}, "on_each_pair's_order": {"agree": 9, "disagree": 0, "too_close_to_tell": 1}, "mean_difference": 0.24, "mean_absolute_difference_as_percent_of_the_mean_size": 2.8, "mean_absolute_difference_in_changes_between_members_as_percent_of_their_mean_size": 1.6}, "r²SCAN against HSE06": {"on_each_member's_sign": {"agree": 5, "disagree": 0}, "on_each_pair's_order": {"agree": 9, "disagree": 0, "too_close_to_tell": 1}, "mean_difference": -0.2, "mean_absolute_difference_as_percent_of_the_mean_size": 2.4, "mean_absolute_difference_in_changes_between_members_as_percent_of_their_mean_size": 2.3}}}]}